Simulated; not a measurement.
{"material": "Fd-3m ZnGa₂O₄(100) on Fm-3m MgS(100)", "family": "junctions of semiconductors and insulators", "design": {"substrate": "MgS", "film": "ZnGa2O4", "fit": 1}, "method": "One abrupt interface between two stoichiometric slabs in vacuum, at 0 K, with the film strained to the substrate. Indices are on the axes of each space group's standard setting. Each crystal was relaxed beforehand in r²SCAN+rVV10 in VASP. The learned potential PET-MAD ranked its faces and endings, and with D3 chose the arrangement, and but for magnetic metals and some other magnets set the film's thinning and inner displacements and each slab's far face, which DFT holds as they are. r²SCAN+rVV10 in our DFT code (PAW, 480 eV, dipole correction) relaxed up to 6 Å on each side of the interface, and the same atoms of each slab alone, for up to three pairs of endings. The values are those of the pair with the highest work of separation less the cost of its two cuts, which is the potential's less what the bare slabs gain in DFT. A further search with PET-MAD and D3 then tried ZnGa₂O₄(100) ending in a chessboard of its tetrahedral cations, which needs a doubled cell. Its best pair of endings was relaxed in the same way, with its next if that was within 0.5 J/m², unless the potential put them over 1.5 J/m² behind the first search's best. They're ranked against single points of the first search's leading pair on that build, whose relaxed bare substrate they use where they share it. In that ranking the cuts' costs are from the bare slabs' DFT energies, with the potential's allowance for one face of a slab having relaxed more than the other. Any lead of under 0.4 J/m² then counts as a tie. Band edges are those of the unstrained bulk crystals in HSE06, plus any spin–orbit shift, lined up by the atoms' potentials in each slab's middle, and followed to the interface along any field there. The spin–orbit shifts of ZnGa₂O₄ are from r²SCAN in VASP. For ZnGa₂O₄, VASP's first run ended with a residual of over 0.02 in its density, so the shifts are a second's, which left the kinetic energy's density unmixed.", "check_against_measurements": {"summary": "The valence offsets were compared with published measurements on 103 pairs, whatever face was measured, and the conduction offsets on 40, many of them derived from measured gaps. They were 0.91 and 0.93 eV off (root mean square). Half of the valence offsets were within 0.38 eV, but 19 missed by over 1 eV, and the worst by 3.9 eV. Sorted afterwards, those with a face that is said to be made neutral by a partly filled plane, or with a warning of a field, did no better than predicting no change, and those with a gap of over 6 eV were about 1.2 eV off. The work and the dipole are unchecked. About a fifth of the library was added after this comparison: most of its magnets, ordered alloys and semimetals, every crystal of over 24 atoms, and those with Pr, Nd or a noble gas.", "properties": {"valence offset": {"bar": "missed, with a mean error in a change of 0.92 eV, against a bar of 0.35 and 1.76 for predicting no change", "least_change_taken_as_resolved": "0.95 eV"}, "conduction offset": {"bar": "missed, with a mean error in a change of 0.70 eV, against a bar of 0.35 and 1.42 for predicting no change", "least_change_taken_as_resolved": "0.95 eV"}}}, "known_limit": "Our DFT code often warns that a k-mesh, which is shifted off Γ, lacks the crystal's symmetry. For 107 bulk crystals with that warning, the HSE06 gaps were within 0.1 eV of VASP's. Its effect on the slabs is untested.", "warnings": ["Nothing tests how far the two crystals would react in time, or whether this interface could be grown. Other faces, endings or oxygen contents can give very different values."], "caution": "Some of these results are doubtful; see the notes after them.", "substrate": {"formula": "MgS", "space_group": "Fm-3m", "lattice_lengths_A": [5.18, 5.18, 5.18], "face": "(100)", "cells_in_the_ending": 1, "outer_planes_before_relaxing": "MgS, MgS at 2.6 Å", "on_the_relaxed_bare_face": "each element's outermost atom lies at a depth of 0.0 Å for S and 0.2 Å for Mg", "hse06_gap_eV": 3.83, "r2scan_rvv10_gap_without_spin_orbit_coupling_eV": 3.47, "spin_orbit_coupling_included": false, "bare_ionisation_energy_eV": 5.99, "bare_electron_affinity_eV": 2.16}, "film": {"formula": "ZnGa2O4", "space_group": "Fd-3m", "lattice_lengths_A": [8.322, 8.322, 8.322], "face": "(100)", "cells_in_the_ending": 2, "outer_planes_before_relaxing": "Zn, Ga₄O₈ at 1.0 Å, Zn₂ at 2.1 Å", "on_the_relaxed_bare_face": "each element's outermost atom lies at a depth of 0.0 Å for O, 0.0 Å for Zn and 0.6 Å for Ga", "note": "The lattice lengths are the unstrained crystal's, and the bare levels the strained film's.", "hse06_gap_eV": 4.41, "r2scan_rvv10_gap_without_spin_orbit_coupling_eV": 3.21, "spin_orbit_coupling_included": true, "bare_ionisation_energy_eV": 7.91, "bare_electron_affinity_eV": 3.5}, "fit": "2 cells of ZnGa₂O₄(100) on 5 of MgS(100), with [010] along [01-3], in 67.1 Å² and 196 atoms; the film is strained by −1.6% and −1.6% in the plane and +2.0% along its normal", "values": {"valence_offset_eV": -2.07, "conduction_offset_eV": -1.49, "work_of_separation_J_per_m2": null, "shortest_distance_across_A": 2.08, "interface_dipole_eV": null, "alignment": "staggered (type II), with the lower conduction edge in ZnGa₂O₄ and the higher valence edge in MgS"}, "standard_errors": {"work_of_separation_J_per_m2": null, "valence_offset_eV": 0.04, "conduction_offset_eV": 0.04, "interface_dipole_eV": null, "shortest_distance_across_A": 0.07}, "definitions": {"valence_offset_eV": "The film's valence edge less the substrate's.", "conduction_offset_eV": "The film's conduction edge less the substrate's.", "work_of_separation_J_per_m2": "The energy to part the interface into two relaxed slabs, with the film still strained.", "shortest_distance_across_A": "The shortest distance between an atom of the substrate and one of the film.", "interface_dipole_eV": "How far joining raises the film's levels against the substrate's, from where a common vacuum level puts them.", "standard_errors": "Rough allowances for tied endings, a field in a slab, charge in r²SCAN's bands or a semimetal's gap on the k-mesh. They aren't statistical, and leave out the method's own error."}, "search": ["MgS ends, before relaxing and in one cell of its face, in MgS, MgS at 2.6 Å", "ZnGa₂O₄(100) is made neutral by a partly filled outer plane, and ends, before relaxing and in 2 cells of its face, in Zn, Ga₄O₈ at 1.0 Å, Zn₂ at 2.1 Å"], "other_endings": null, "bonding": "shortest distance across 2.08 Å (O–Mg, the film's atom first); contacts within 1.17 times their covalent radii and 0.7 Å of both atoms' shortest: O–Mg 6.0 per nm² at 2.08–2.28 Å, Zn–S 1.5 per nm² at 2.18 Å, Ga–S 3.0 per nm² at 2.48–2.50 Å", "structure": {"cell_A": [[3.663, 7.326, 0.0], [-7.326, 3.663, 0.0], [0.0, 0.0, 50.4]], "symbols": "Mg S Mg S Mg S Mg S Mg S Mg S Mg S Mg S Mg S Mg S Mg S Mg S Mg S Mg S Mg S Mg S Mg S Mg S Mg S Mg S Mg S Mg S Mg S Mg S Mg S Mg S Mg S Mg S Mg S Mg S Mg S Mg S Mg S Mg S Mg S Zn O O O O Ga Ga Ga Ga O O O O Zn Zn O O O O Ga Ga Ga Ga O O O O Zn Zn O O O O Ga Ga Ga Ga O O O O Zn Zn O O O O Ga Ga Ga Ga O O O O Zn Zn O O O O Ga Ga Ga Ga O O O O Zn Zn O O O O Ga Ga Ga Ga O O O O Zn Zn O O O O Ga Ga Ga Ga O O O O Zn Zn O O O O Ga Ga Ga Ga O O O O Zn Zn O O O O Ga Ga Ga Ga O O O O Zn", "substrate_atoms": 70, "positions_from_the_learned_potential_A": [[-0.0, 7.32, 7.48], [-1.83, 5.49, 7.29], [-1.83, 5.49, 9.91], [-3.66, 7.32, 9.99], [-3.66, 3.66, 12.55], [-1.83, 5.49, 12.55], [-1.83, 5.49, 15.14], [-0.0, 3.66, 15.14], [-3.66, 3.66, 17.73], [-1.83, 5.49, 17.73], [-1.73, 5.45, 20.36], [-3.68, 3.66, 20.25], [-3.7, 3.77, 22.67], [-1.79, 5.42, 22.91], [-3.67, 3.66, 7.48], [-1.83, 9.15, 7.29], [-1.83, 9.16, 9.91], [-3.66, 10.99, 9.99], [-3.66, 7.33, 12.55], [-1.83, 9.16, 12.55], [-1.83, 9.16, 15.14], [-0.0, 7.33, 15.14], [-3.66, 7.33, 17.73], [-1.83, 9.16, 17.73], [-1.84, 9.16, 20.26], [-3.64, 7.33, 20.26], [-3.62, 7.22, 22.68], [-1.82, 9.15, 22.85], [-3.67, 7.32, 7.48], [-5.5, 5.49, 7.29], [-5.49, 5.49, 9.91], [-0.0, 3.66, 9.99], [0.0, 0.0, 12.55], [-5.49, 5.49, 12.55], [-5.49, 5.49, 15.14], [-3.66, 3.66, 15.14], [0.0, 0.0, 17.73], [-5.49, 5.49, 17.73], [-5.59, 5.54, 20.36], [3.64, 7.31, 20.39], [-0.08, 0.22, 23.16], [-5.52, 5.56, 22.91], [3.66, 7.32, 7.48], [1.83, 5.49, 7.29], [1.83, 5.49, 9.91], [-0.0, 7.32, 9.99], [-0.0, 3.66, 12.55], [1.83, 5.49, 12.55], [1.83, 5.49, 15.14], [-3.66, 7.33, 15.14], [-0.0, 3.66, 17.73], [1.83, 5.49, 17.73], [1.8, 5.48, 20.37], [0.0, 3.66, 20.25], [-0.07, 3.67, 24.33], [2.02, 5.48, 23.09], [-0.0, 3.66, 7.48], [-1.83, 1.83, 7.29], [-1.83, 1.83, 9.91], [-3.66, 3.66, 9.99], [-0.0, 7.33, 12.55], [-1.83, 1.83, 12.55], [-1.83, 1.83, 15.14], [-0.0, 0.0, 15.14], [-0.0, 7.33, 17.73], [-1.83, 1.83, 17.73], [-1.8, 1.84, 20.36], [0.03, 7.34, 20.39], [0.06, 7.12, 23.15], [-2.01, 1.87, 23.1], [-0.96, 6.4, 43.11], [-3.4, 8.57, 42.77], [-3.98, 2.27, 42.77], [-1.61, 3.22, 42.77], [1.46, 4.24, 42.77], [-3.33, 4.02, 42.52], [-4.29, 6.9, 42.52], [2.36, 5.91, 42.52], [-2.27, 1.47, 42.52], [0.67, 6.95, 42.75], [-2.6, 5.86, 42.74], [-4.93, 5.09, 42.48], [-0.67, 0.4, 42.48], [-1.89, 9.19, 41.72], [-0.04, 3.62, 41.72], [-4.11, 6.75, 40.57], [2.18, 6.06, 40.57], [-2.32, 1.24, 40.57], [-3.27, 4.25, 40.57], [-2.36, 5.94, 40.44], [-5.12, 5.02, 40.55], [-0.48, 0.46, 40.55], [0.43, 6.87, 40.43], [-6.03, 3.29, 40.4], [-1.38, 7.64, 40.46], [-0.55, 5.17, 40.46], [0.44, 2.2, 40.4], [-4.63, 8.24, 39.42], [-2.8, 2.74, 39.42], [0.28, 6.82, 38.49], [-0.4, 0.49, 38.52], [-5.2, 5.0, 38.52], [-2.21, 5.99, 38.49], [0.41, 2.28, 38.4], [-0.5, 5.02, 38.39], [-1.43, 7.79, 38.4], [-6.0, 3.21, 38.4], [-3.14, 8.73, 38.27], [1.21, 4.08, 38.27], [-1.31, 3.24, 38.27], [-4.29, 2.24, 38.27], [1.78, 7.32, 37.34], [-3.71, 5.49, 37.34], [-0.47, 4.92, 36.4], [-1.46, 7.89, 36.4], [-5.97, 3.09, 36.4], [0.37, 2.4, 36.4], [1.32, 4.12, 36.28], [-1.42, 3.2, 36.28], [-4.17, 2.29, 36.28], [-3.25, 8.7, 36.28], [-2.38, 1.48, 36.16], [2.28, 5.84, 36.16], [-4.21, 6.97, 36.16], [-3.22, 4.01, 36.16], [-0.97, 6.41, 35.22], [-6.46, 4.58, 35.22], [-3.36, 8.66, 34.27], [-4.06, 2.32, 34.27], [-1.53, 3.16, 34.27], [1.43, 4.15, 34.27], [-3.25, 4.12, 34.16], [-4.17, 6.86, 34.16], [2.24, 5.95, 34.16], [-2.34, 1.37, 34.16], [0.52, 6.9, 34.04], [-2.45, 5.91, 34.04], [-4.98, 5.07, 34.04], [-0.62, 0.42, 34.04], [-1.88, 9.15, 33.1], [-0.05, 3.66, 33.1], [-4.13, 6.75, 32.15], [2.2, 6.06, 32.15], [-2.3, 1.26, 32.15], [-3.29, 4.23, 32.15], [-2.34, 5.95, 32.03], [-5.09, 5.03, 32.03], [-0.51, 0.45, 32.03], [0.41, 6.86, 32.03], [-6.04, 3.31, 31.92], [-1.39, 7.67, 31.92], [-0.54, 5.14, 31.92], [0.44, 2.18, 31.92], [-4.63, 8.24, 30.97], [-2.8, 2.74, 30.97], [0.3, 6.83, 30.02], [-0.4, 0.48, 30.02], [-5.21, 4.99, 30.04], [-2.22, 5.99, 30.04], [0.41, 2.29, 29.93], [-0.51, 5.04, 29.93], [-1.42, 7.78, 29.92], [-6.0, 3.2, 29.92], [-3.15, 8.74, 29.8], [1.2, 4.09, 29.8], [-1.3, 3.23, 29.8], [-4.28, 2.24, 29.8], [1.78, 7.32, 28.85], [-3.72, 5.49, 28.91], [-0.48, 4.95, 27.9], [-1.46, 7.91, 27.89], [-5.97, 3.07, 27.89], [0.38, 2.38, 27.91], [1.28, 4.16, 27.8], [-1.38, 3.17, 27.81], [-4.13, 2.25, 27.84], [-3.3, 8.72, 27.83], [-2.32, 1.45, 27.6], [2.23, 5.87, 27.6], [-4.26, 7.02, 27.82], [-3.17, 3.96, 27.83], [-0.91, 6.45, 26.67], [-6.52, 4.53, 26.7], [-3.47, 8.58, 25.81], [-3.95, 2.4, 25.82], [-1.49, 3.23, 25.77], [1.38, 4.09, 25.76], [-3.18, 4.24, 25.93], [-4.26, 6.75, 25.91], [2.14, 5.93, 25.55], [-2.22, 1.39, 25.57], [0.48, 7.0, 25.33], [-2.54, 5.98, 25.74], [-4.9, 5.0, 25.77], [-0.56, 0.32, 25.35], [-1.88, 9.14, 25.03]], "relaxed_positions_A": [[-0.0, 7.32, 7.48], [-1.83, 5.49, 7.29], [-1.83, 5.49, 9.91], [-3.66, 7.32, 9.99], [-3.66, 3.66, 12.55], [-1.83, 5.49, 12.55], [-1.83, 5.49, 15.14], [0.0, 3.66, 15.14], [-3.66, 3.66, 17.73], [-1.83, 5.49, 17.73], [-1.74, 5.45, 20.36], [-3.68, 3.66, 20.27], [-3.71, 3.76, 22.68], [-1.8, 5.42, 22.94], [-3.67, 3.66, 7.48], [-1.83, 9.15, 7.29], [-1.83, 9.16, 9.91], [-3.66, 10.99, 9.99], [-3.66, 7.33, 12.55], [-1.83, 9.16, 12.55], [-1.83, 9.16, 15.14], [0.0, 7.33, 15.14], [-3.66, 7.33, 17.73], [-1.83, 9.16, 17.73], [-1.84, 9.16, 20.25], [-3.65, 7.33, 20.27], [-3.63, 7.23, 22.69], [-1.83, 9.15, 22.87], [-3.67, 7.32, 7.48], [-5.5, 5.49, 7.29], [-5.49, 5.49, 9.91], [-0.0, 3.66, 9.99], [0.0, 0.0, 12.55], [-5.49, 5.49, 12.55], [-5.49, 5.49, 15.14], [-3.66, 3.66, 15.14], [0.0, 0.0, 17.73], [-5.49, 5.49, 17.73], [-5.59, 5.53, 20.36], [3.64, 7.31, 20.41], [-0.08, 0.22, 23.16], [-5.51, 5.56, 22.94], [3.66, 7.32, 7.48], [1.83, 5.49, 7.29], [1.83, 5.49, 9.91], [-0.0, 7.32, 9.99], [0.0, 3.66, 12.55], [1.83, 5.49, 12.55], [1.83, 5.49, 15.14], [-3.66, 7.33, 15.14], [0.0, 3.66, 17.73], [1.83, 5.49, 17.73], [1.8, 5.48, 20.34], [0.0, 3.66, 20.27], [-0.07, 3.67, 24.34], [2.01, 5.48, 23.13], [-0.0, 3.66, 7.48], [-1.83, 1.83, 7.29], [-1.83, 1.83, 9.91], [-3.66, 3.66, 9.99], [0.0, 7.33, 12.55], [-1.83, 1.83, 12.55], [-1.83, 1.83, 15.14], [0.0, 0.0, 15.14], [0.0, 7.33, 17.73], [-1.83, 1.83, 17.73], [-1.8, 1.84, 20.33], [0.03, 7.34, 20.41], [0.05, 7.12, 23.15], [-2.01, 1.87, 23.13], [-0.96, 6.4, 43.12], [-3.4, 8.57, 42.79], [-3.98, 2.27, 42.79], [-1.61, 3.22, 42.79], [1.46, 4.24, 42.79], [-3.33, 4.02, 42.54], [-4.29, 6.9, 42.54], [2.36, 5.92, 42.54], [-2.26, 1.47, 42.54], [0.67, 6.95, 42.76], [-2.6, 5.86, 42.76], [-4.93, 5.09, 42.5], [-0.67, 0.4, 42.5], [-1.89, 9.19, 41.74], [-0.04, 3.62, 41.74], [-4.11, 6.75, 40.58], [2.18, 6.06, 40.58], [-2.32, 1.24, 40.58], [-3.27, 4.25, 40.58], [-2.36, 5.94, 40.45], [-5.12, 5.02, 40.57], [-0.48, 0.47, 40.57], [0.43, 6.87, 40.45], [-6.03, 3.29, 40.42], [-1.38, 7.65, 40.48], [-0.55, 5.17, 40.48], [0.44, 2.2, 40.42], [-4.63, 8.24, 39.44], [-2.8, 2.74, 39.44], [0.28, 6.82, 38.5], [-0.4, 0.49, 38.54], [-5.2, 5.0, 38.54], [-2.21, 5.99, 38.51], [0.41, 2.28, 38.42], [-0.5, 5.02, 38.41], [-1.43, 7.79, 38.41], [-6.0, 3.21, 38.42], [-3.14, 8.73, 38.29], [1.21, 4.08, 38.29], [-1.31, 3.24, 38.29], [-4.29, 2.24, 38.29], [1.78, 7.32, 37.36], [-3.71, 5.49, 37.36], [-0.47, 4.92, 36.41], [-1.46, 7.89, 36.41], [-5.96, 3.09, 36.41], [0.37, 2.4, 36.41], [1.32, 4.12, 36.3], [-1.42, 3.2, 36.3], [-4.17, 2.29, 36.3], [-3.25, 8.7, 36.3], [-2.37, 1.48, 36.18], [2.28, 5.84, 36.18], [-4.21, 6.97, 36.18], [-3.22, 4.01, 36.18], [-0.96, 6.41, 35.23], [-6.46, 4.58, 35.23], [-3.36, 8.66, 34.29], [-4.06, 2.32, 34.29], [-1.53, 3.17, 34.29], [1.43, 4.15, 34.29], [-3.25, 4.12, 34.17], [-4.17, 6.87, 34.17], [2.24, 5.95, 34.17], [-2.34, 1.37, 34.17], [0.52, 6.9, 34.06], [-2.45, 5.91, 34.06], [-4.98, 5.07, 34.06], [-0.62, 0.42, 34.06], [-1.88, 9.15, 33.11], [-0.05, 3.66, 33.11], [-4.13, 6.76, 32.17], [2.2, 6.06, 32.17], [-2.3, 1.26, 32.17], [-3.29, 4.23, 32.17], [-2.34, 5.95, 32.05], [-5.09, 5.03, 32.05], [-0.51, 0.46, 32.05], [0.41, 6.87, 32.05], [-6.04, 3.31, 31.93], [-1.39, 7.67, 31.93], [-0.54, 5.14, 31.93], [0.45, 2.18, 31.93], [-4.63, 8.24, 30.99], [-2.8, 2.74, 30.99], [0.3, 6.84, 30.05], [-0.4, 0.49, 30.05], [-5.2, 4.99, 30.06], [-2.22, 5.99, 30.06], [0.41, 2.29, 29.94], [-0.51, 5.04, 29.94], [-1.42, 7.78, 29.93], [-6.0, 3.2, 29.93], [-3.14, 8.74, 29.82], [1.2, 4.09, 29.82], [-1.3, 3.23, 29.83], [-4.28, 2.24, 29.83], [1.78, 7.32, 28.86], [-3.71, 5.5, 28.92], [-0.48, 4.95, 27.93], [-1.46, 7.91, 27.92], [-5.97, 3.07, 27.92], [0.38, 2.38, 27.94], [1.28, 4.16, 27.82], [-1.38, 3.17, 27.82], [-4.12, 2.26, 27.85], [-3.3, 8.72, 27.85], [-2.32, 1.45, 27.63], [2.23, 5.87, 27.62], [-4.26, 7.02, 27.84], [-3.17, 3.96, 27.85], [-0.9, 6.45, 26.69], [-6.53, 4.53, 26.71], [-3.46, 8.58, 25.84], [-3.95, 2.4, 25.84], [-1.48, 3.24, 25.81], [1.37, 4.09, 25.79], [-3.18, 4.24, 25.96], [-4.25, 6.74, 25.94], [2.14, 5.93, 25.56], [-2.22, 1.4, 25.58], [0.48, 7.01, 25.36], [-2.53, 5.98, 25.78], [-4.9, 5.0, 25.8], [-0.57, 0.32, 25.38], [-1.87, 9.15, 25.04]], "largest_force_eV_per_A": 0.039}, "notes_on_the_results": {"warnings": ["ZnGa₂O₄'s bare levels, and so the dipole, are those of its partly filled plane, and may be far from a real surface's. So may the line-up, where the crystals hardly bond.", "The joined cell has rearranged, moving an atom of Mg in MgS by 1.4 Å, and another search could end elsewhere.", "Another arrangement ties with the reported one, so its values could have come first.", "The comparison with measurements was made on an earlier build than this pair's runs, and wasn't repeated on theirs."], "why_null": "Values of work_of_separation_J_per_m2, interface_dipole_eV and other_endings that aren't known to be sound are left out."}, "run_times": ["structure search with the learned potential PET-MAD and D3 (196 atoms): 727 s on 16 vCPUs (AMD EPYC).", "r²SCAN+rVV10 potentials and edges of a bulk crystal in our DFT code, 2 runs (2 to 14 atoms): 3 to 4 s each on 16 vCPUs (AMD EPYC).", "HSE06 band edges of a bulk crystal in our DFT code, 2 runs (2 to 14 atoms): 4 to 18 s each on 16 vCPUs (AMD EPYC, Intel Xeon).", "r²SCAN+rVV10 relaxation of a slab in our DFT code, 5 runs (70 to 196 atoms): 21 to 723 s each on 16 vCPUs (AMD EPYC, Intel Xeon).", "r²SCAN+rVV10 single point of a slab in our DFT code, 5 runs (70 to 196 atoms): 38 to 701 s each on 16 vCPUs (AMD EPYC, Intel Xeon).", "structure search with the learned potential PET-MAD and D3 (196 atoms): 572 s on 16 vCPUs (AMD EPYC).", "r²SCAN+rVV10 single point of a slab in our DFT code, 2 runs (196 atoms): 149 to 162 s each on 32 vCPUs (AMD EPYC).", "r²SCAN+rVV10 single point of a slab in our DFT code (70 atoms): 60 s on 8 vCPUs (Intel Xeon).", "r²SCAN+rVV10 single point of a slab in our DFT code, 2 runs (126 atoms): 247 to 308 s each on 16 vCPUs (Intel Xeon).", "potentials and band edges of a bulk crystal in our DFT code, in r²SCAN+rVV10, 2 runs (2 to 14 atoms): 5 to 8 s each on 16 vCPUs (AMD EPYC, Intel Xeon).", "r²SCAN+rVV10 relaxation of a slab in our DFT code, 2 runs (126 to 196 atoms): 80 to 241 s each on 16 vCPUs (AMD EPYC, Intel Xeon).", "energies of bare slabs, with their faces cut and relaxed, in the learned potential PET-MAD with D3 (126 atoms): 157 s on 4 vCPUs (AMD EPYC).", "HSE06 band edges of MgS, at listed points and over the zone, in our DFT code (2 atoms): 9 s on 16 vCPUs (AMD EPYC).", "HSE06 band edges of ZnGa₂O₄, at listed points and over the zone, in our DFT code (14 atoms): 19 s on 16 vCPUs (AMD EPYC)."]}